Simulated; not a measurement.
{"series": "Core-level shifts of the host's atoms around a guest on a site of Y next to Si on a site of Y in bixbyite Y₂O₃", "what_changes": "the guest and the charge, and with them at times the shape or the kind of site", "about": "These values are gathered from the members' own records, and the series may have further members that aren't given here. A pair of members is compared in the methods that have both. The methods disagree on it if two put it in opposite orders, each by more than any stated margin, and it's otherwise too close to tell if one is within that margin. Signs are counted likewise. A percentage is null where the mean size is within the margin. Agreement between methods doesn't show that they're right.", "quantities": [{"quantity": "the O 1s shift of any O that is bonded to H, or else of the defect's own O, or else of the one whose bonds it changes most, or if our count of bonds finds none, of the one within 5.5 Å that has the largest initial-state shift, against its own site in the perfect crystal (or, if it's on none, the mean of the sites), in eV", "methods_and_checks": ["Each is a ΔSCF shift in VASP, with a whole core hole, on r²SCAN's structure in a cell of 160 sites, and is positive for a higher binding energy. A small v is a vacancy. This method missed its lab check: r²SCAN's shifts of hosts' atoms were a mean 56% off those measured for the same bonds at surfaces, at interfaces and in films, mostly too large at charged defects and too small at neutral ones, and its shifts of guests were 89% off. That of Si–H in silicon had the wrong sign, and no metal's line was checked."], "members": [{"member": "Al_Y–Si_Y(+1)", "note": "The O is on or near a site of its own, 1.7 Å from the nearest part of the defect, and has 1 Si at 1.66 Å and 2 Y at 2.42 to 2.47 Å. The site of Y that holds Al is of kind 1 of 2, which has 6 O at 2.28 Å in the perfect crystal. The site of Y that holds Si is of kind 2 of 2, which has 6 O at 2.25 to 2.33 Å in the perfect crystal.", "r²SCAN": 0.8, "HSE06": 0.79, "PBEsol": 0.7}, {"member": "Al_Y–Si_Y(-1)", "note": "The O is on or near a site of its own, 1.8 Å from the nearest part of the defect, and has 1 Al at 1.79 Å and 2 Y at 2.26 to 2.40 Å. The site of Y that holds Si is of kind 1 of 2, which has 6 O at 2.28 Å in the perfect crystal. The site of Y that holds Al is of kind 2 of 2, which has 6 O at 2.25 to 2.33 Å in the perfect crystal.", "r²SCAN": -0.87, "HSE06": -0.91, "PBEsol": -0.85}, {"member": "Ca_Y–Si_Y(0)", "note": "The O is on or near a site of its own, 1.7 Å from the nearest part of the defect, and has 1 Si at 1.67 Å, 2 Y at 2.53 to 2.55 Å and 1 Ca at 2.78 Å. The site of Y that holds Ca is of kind 2 of 2, which has 6 O at 2.25 to 2.33 Å in the perfect crystal. The site of Y that holds Si is of kind 2 of 2, which has 6 O at 2.25 to 2.33 Å in the perfect crystal. Another O's initial-state shift in r²SCAN is the other way, -0.53 eV against this one's +0.37.", "r²SCAN": 0.76, "HSE06": 0.74, "PBEsol": 0.64}, {"member": "Ge_Y–Si_Y(+2)", "note": "The O is on or near a site of its own, 1.8 Å from the nearest part of the defect, and has 1 Ge at 1.78 Å and 2 Y at 2.36 to 2.39 Å. The site of Y that holds Si is of kind 2 of 2, which has 6 O at 2.25 to 2.33 Å in the perfect crystal. The site of Y that holds Ge is of kind 2 of 2, which has 6 O at 2.25 to 2.33 Å in the perfect crystal.", "r²SCAN": 1.09, "HSE06": 1.13, "PBEsol": 1.01}, {"member": "Ge_Y–Si_Y(-2)", "note": "The O is on or near a site of its own, 1.7 Å from the nearest part of the defect, and has 1 Si at 1.65 Å and 2 Y at 2.41 Å. The empty site of Y is of kind 2 of 2, which has 6 O at 2.25 to 2.33 Å in the perfect crystal. The site of Y that holds Ge is of kind 2 of 2, which has 6 O at 2.25 to 2.33 Å in the perfect crystal. Another O's initial-state shift in r²SCAN is the other way, +0.49 eV against this one's -0.20.", "r²SCAN": -0.02, "HSE06": -0.04, "PBEsol": -0.05}, {"member": "Ge_Y–Si_Y(0)", "note": "The O is on or near a site of its own, 1.6 Å from the nearest part of the defect, and has 1 Si at 1.65 Å and 2 Y at 2.46 to 2.54 Å. The site of Y that holds Si is of kind 2 of 2, which has 6 O at 2.25 to 2.33 Å in the perfect crystal. The site of Y that holds Ge is of kind 1 of 2, which has 6 O at 2.28 Å in the perfect crystal. Another O's initial-state shift in r²SCAN is the other way, -0.74 eV against this one's +0.05.", "r²SCAN": 0.39, "HSE06": 0.38, "PBEsol": 0.33}, {"member": "Hf_Y–Si_Y(-2)", "note": "The O is on or near a site of its own, 2.0 Å from the nearest part of the defect, and has 1 Hf at 1.95 Å and 2 Y at 2.19 to 2.34 Å. The empty site of Y is of kind 2 of 2, which has 6 O at 2.25 to 2.33 Å in the perfect crystal. The site of Y that holds Hf is of kind 1 of 2, which has 6 O at 2.28 Å in the perfect crystal.", "r²SCAN": -1.17, "HSE06": -1.2, "PBEsol": -1.09}, {"member": "Hf_Y–Si_Y(0)", "note": "The O is on or near a site of its own, 2.1 Å from the nearest part of the defect, and has 1 Hf at 2.05 Å and 2 Y at 2.17 to 2.19 Å. The empty site of Y is of kind 2 of 2, which has 6 O at 2.25 to 2.33 Å in the perfect crystal. The site of Y that holds Hf is of kind 2 of 2, which has 6 O at 2.25 to 2.33 Å in the perfect crystal. Another O's initial-state shift in r²SCAN is the other way, +0.78 eV against this one's -0.38.", "r²SCAN": -0.34, "HSE06": -0.36, "PBEsol": -0.35}, {"member": "Si_Y–Si_Y(+2)", "note": "The O is on or near a site of its own, 1.7 Å from the nearest part of the defect, and has 1 Si at 1.66 Å and 2 Y at 2.30 to 2.32 Å. The site of Y that holds Si is of kind 2 of 2, which has 6 O at 2.25 to 2.33 Å in the perfect crystal. The site of Y that holds Si is of kind 2 of 2, which has 6 O at 2.25 to 2.33 Å in the perfect crystal.", "r²SCAN": 1.2, "HSE06": 1.21, "PBEsol": 1.1}], "agreement": {"margin": 0.1, "all methods": {"on_each_member's_sign": {"agree": 8, "disagree": 0, "too_close_to_tell": 1}, "on_each_pair's_order": {"agree": 34, "disagree": 0, "too_close_to_tell": 2}}, "HSE06 against r²SCAN": {"on_each_member's_sign": {"agree": 8, "disagree": 0, "too_close_to_tell": 1}, "on_each_pair's_order": {"agree": 34, "disagree": 0, "too_close_to_tell": 2}, "mean_difference": -0.0111, "mean_absolute_difference_as_percent_of_the_mean_size": 3.0, "mean_absolute_difference_in_changes_between_members_as_percent_of_their_mean_size": 2.6}, "PBEsol against r²SCAN": {"on_each_member's_sign": {"agree": 8, "disagree": 0, "too_close_to_tell": 1}, "on_each_pair's_order": {"agree": 34, "disagree": 0, "too_close_to_tell": 2}, "mean_difference": -0.0444, "mean_absolute_difference_as_percent_of_the_mean_size": 9.0, "mean_absolute_difference_in_changes_between_members_as_percent_of_their_mean_size": 7.5}}}]}